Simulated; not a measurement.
{"reaction": "SnCl2 + CH3 → SnCl + CH3Cl", "what": "Abstraction in the gas: CH3 takes Cl from Sn.", "about": "One reaction of two uncharged molecules in the gas. The first is a precursor for atomic layer or chemical vapour deposition, a fragment of one or the product of its earlier exchanges, and the other a co-reactant, etchant, by-product or radical that it may meet. Such reactions run where doses overlap, and are only analogues of those on a surface. The reaction was listed by rule, so the same pair may react faster in another way, and its molecules may never have been made. Each is taken as a monomer, though some, such as BH3 and many of Al's, dimerise. Formulas show which atoms are joined, and no multiple bonds.", "method": {"program": "PySCF 2.15.1, in Gaussian basis sets with density fitting. Elements beyond Kr have scalar-relativistic core potentials, and lighter ones no relativity.", "search": "The learned potential OrbMol-v2 searched each molecule's shapes, conformers and spins. It sought the path from random guesses with the bonds half made, and by drawing the free molecules together, and followed each saddle down on both sides. Isomers of one complex are taken to interconvert freely.", "structures": "The lowest few forms of each molecule and the lowest path's saddles were relaxed in ωB97X-D3(BJ), in def2-TZVP with def2-SVP on C and H. So were that path's intermediates, and the reactants' complex and the deepest one where the potential binds them by over 34 kJ/mol, in one whole spin. That functional also gave the harmonic vibrations (by finite differences), the dipoles, the Mayer bond orders and the Hirshfeld charges, whose free atoms are spherical, spin-restricted Hartree–Fock ones.", "energies": "Single points on those structures in def2-TZVPD, with no counterpoise correction. ωB97M-V is the main method, and each molecule has the spin that is lowest in it. Open shells are unrestricted, and so is a singlet saddle, pair's complex or molecule with a partly filled d shell, where ωB97X-D3(BJ) finds that lower. Those states were tested for stability only in that functional, from which the others start. The d⁰ molecules of Cr, Ru and Os were tested too, unless a doubt says otherwise, but are taken as open shells only where all four functionals prefer that by 8 kJ/mol or more, since exact exchange favours it. Other singlet molecules are restricted and untested. r²SCAN has no exact exchange, and usually puts barriers too low. Spin–orbit coupling is left out, but for the levels of free O, OH and halogen atoms, which are from separate first-order PBE0 runs in our DFT code.", "CCSD(T)": "On restricted Hartree–Fock orbitals with a frozen core, in def2-TZVPP, plus MP2's change on going to def2-QZVPP. It isn't extrapolated to a complete basis. Transition metals' outer s and p shells, and the d shells of Ga to Br and In to I, are correlated in these valence bases with no counterpoise correction, which overbinds their saddles and complexes (by up to 26 kJ/mol, or 39%, in a few tests in MP2).", "thermal_terms": "Ideal gases at 1 bar, of rigid rotors with unscaled harmonic vibrations, each in one conformer. The entropy of modes under about 100 cm⁻¹ is damped by Grimme's formula. All the methods share these terms.", "rates": "Transition-state theory from the free reactants over each saddle, with Eckart's tunnelling. That is in series with their meeting, as hard spheres 5 Å across, and with the products' parting, by detailed balance with such a meeting (or for a single product, with its falling apart at kT/h). They're forward rates, in the limit of high pressure, with any complex in a steady state. An error of 10 kJ/mol changes one eightfold at 300 °C. The shared entropies' error can be tenfold too, and isn't in the spread."}, "known_errors": ["Against measurements on small molecules, ωB97M-V missed three of our five marks. Its reaction enthalpies are off by 7 kJ/mol on average (8%) in 27 cases with no transition metal, which passed, and by 20 (24%) in 14 with one, which missed. Its 16 rates of abstraction are off threefold on average, which passed. Its 12 other rates are off twentyfold, and their changes between like cases by 106%, which missed. The worst are its only two of transition metals: Ti(NMe2)4 with NH3 is ten million times too slow, for no known reason, and Fe(CO)4 with H2, which changes spin, 20,000 times too fast. Its 20 activation energies are off by 7 kJ/mol (42%), which missed. In that order CCSD(T), which lacks that Ti case, is off by 6%, 16%, elevenfold, eightfold and 21%. Four more cases have no calculated rate. Nearly all the rates are of silanes and germanes, and none is of Mo, W, Ru, Rh or Ir, nor of an exchange between centres, a silylation, an addition to an oxo or a transfer of O.", "In 47 random cases with a rate, most of them small, a separate search from other random starts gave one over ten times higher in 1 (2%), by 300,000 times, and over ten times lower in 2.", "DFT refines only the potential's lowest saddle for a stage, unless that fails. "], "molecules": {"SnCl2": {"spin": "singlet", "reacting_bonds": ["Sn–Cl 2.35 Å, order 1.01"], "charges_e": ["Sn +0.49"], "dipole_D": 3.31, "symmetry_number": 2}, "CH3": {"spin": "doublet", "dipole_D": 0.0, "symmetry_number": 6}, "SnCl": {"spin": "doublet", "charges_e": ["Sn +0.26"], "dipole_D": 2.7, "symmetry_number": 1}, "CH3Cl": {"spin": "singlet", "reacting_bonds": ["C–Cl 1.77 Å, order 0.97"], "charges_e": ["C -0.08"], "dipole_D": 1.95, "symmetry_number": 3}}, "reaction_enthalpy_at_298_K_kJ_mol": {"ωB97M-V": 41.1, "PW6B95-D3(BJ)": 47.9, "PBE0-D3(BJ)": 46.6, "r²SCAN-D4": 66.0, "CCSD(T)": 50.9, "range": "24.9 kJ/mol, 49% of their mean size", "signs": "agree"}, "of_which_zero_point_kJ_mol": 19.0, "reaction_entropy_at_298_K_J_mol_K": -12.6, "ωB97M-V_reaction_free_energy_at_1_bar_kJ_mol": {"100 °C": 45.9, "200 °C": 47.5, "300 °C": 49.4, "400 °C": 51.5}, "paths": [{"whole_spin": "doublet", "tries": 312, "path": "The lowest found. A lower one may exist.", "stages": [{"saddle_between": "the reactants' complex and the products' complex, by descents in DFT", "imaginary_mode_cm-1": "753i", "enthalpy_over_the_free_reactants_at_298_K_kJ_mol": {"ωB97M-V": 76.3, "PW6B95-D3(BJ)": 56.2, "PBE0-D3(BJ)": 53.5, "r²SCAN-D4": 49.3, "CCSD(T)": 78.3, "range": "29.0 kJ/mol, 46% of their mean size", "signs": "agree"}, "of_which_zero_point_kJ_mol": 11.8, "entropy_at_298_K_J_mol_K": -118.5, "parting": ["Sn–Cl 2.43 Å, order 0.85"], "forming": ["C–Cl 2.17 Å, order 0.43"], "other_bonds_between_the_two": ["Sn–C 4.13 Å, order 0.21"], "charge_on_the_first_reactants_atoms_e": -0.07, "spin_on_them": 0.52, "structure_Å": "Sn 0.00 0.00 0.00; Cl 0.34 -1.51 1.79; Cl -2.43 -0.08 0.10; C -3.73 -1.62 -0.72; H -4.70 -1.32 -0.31; H -3.30 -2.53 -0.29; H -3.60 -1.49 -1.79"}], "lowest_complexes_found": [{"what": "the reactants' complex", "enthalpy_over_the_free_reactants_at_298_K_kJ_mol": {"ωB97M-V": -96.1, "PW6B95-D3(BJ)": -88.1, "PBE0-D3(BJ)": -96.7, "r²SCAN-D4": -88.5, "range": "8.6 kJ/mol, 9% of their mean size", "signs": "agree"}, "entropy_at_298_K_J_mol_K": -135.2, "parting": ["Sn–Cl 2.33 Å, order 0.97"], "forming": ["C–Cl 3.57 Å, order 0.03"], "other_bonds_between_the_two": ["Sn–C 2.14 Å, order 1.03"], "charge_on_the_first_reactants_atoms_e": 0.02, "spin_on_them": 0.81}]}], "rates": {"°C": [100, 200, 300, 400], "log10_rate_constant_cm3_per_molecule_and_s": {"ωB97M-V": [-23.2, -21.0, -19.5, -18.4], "PW6B95-D3(BJ)": [-20.4, -18.8, -17.7, -16.9], "PBE0-D3(BJ)": [-20.1, -18.5, -17.4, -16.7], "r²SCAN-D4": [-19.8, -18.2, -17.2, -16.4], "CCSD(T)": [-23.5, -21.2, -19.7, -18.6], "range": [3.7, 3.0, 2.5, 2.2]}, "ωB97M-V_log10_chance_per_collision": [-14.0, -11.8, -10.4, -9.3], "ωB97M-V_limited_at_300_°C_by": "a saddle", "ωB97M-V_tunnelling_factor_at_the_highest_saddle": [1.5, 1.3, 1.2, 1.1]}, "doubts": ["Some of these results are doubtful; see the notes after them."], "notes_on_the_results": {"doubts": ["CCSD(T) is unsure for the doublet saddle, whose T1 diagnostic is 0.046."]}, "run_times": ["search over shapes, conformers and spins, with the learned potential OrbMol-v2, 4 runs (2 to 5 atoms): 9 to 14 s each on 4 vCPUs (AMD EPYC).", "ωB97X-D3(BJ) relaxations and vibrations, and single points in four functionals, in PySCF, 4 runs (2 to 5 atoms): 17 to 57 s each on 4 vCPUs (AMD EPYC).", "search for a reaction's path, with the learned potential OrbMol-v2, 2 runs (7 atoms): 139 to 211 s each on 16 vCPUs (AMD EPYC).", "ωB97X-D3(BJ) saddle search and vibrations, and single points in four functionals, in PySCF (7 atoms): 1,338 s on 8 vCPUs (AMD EPYC).", "ωB97X-D3(BJ) relaxation of a complex, its vibrations, and single points in four functionals, in PySCF (7 atoms): 152 s on 8 vCPUs (AMD EPYC).", "CCSD(T) in a triple-zeta basis, and MP2 in that and a quadruple-zeta one, in PySCF (7 atoms): 2,074 s on 8 vCPUs (Intel Xeon).", "CCSD(T) in a triple-zeta basis, and MP2 in that and a quadruple-zeta one, in PySCF, 4 runs (2 to 5 atoms): 11 to 63 s each on 4 vCPUs (AMD EPYC)."]}